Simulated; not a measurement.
{"material": "Imma MgB₇(001) on I4/m Ba₂CaWO₆(101)", "family": "junctions of semiconductors and insulators", "design": {"substrate": "Ba2CaWO6", "film": "MgB7", "fit": 1}, "method": "One abrupt interface between two stoichiometric slabs in vacuum, at 0 K, with the film strained to the substrate. Indices are on the axes of each space group's standard setting. Each crystal was relaxed beforehand in r²SCAN+rVV10 in VASP. The learned potential PET-MAD ranked its faces and endings, and with D3 chose the arrangement, and but for magnetic metals and some other magnets set the film's thinning and inner displacements and each slab's far face, which DFT holds as they are. r²SCAN+rVV10 in our DFT code (PAW, 480 eV, dipole correction) relaxed up to 6 Å on each side of the interface, and the same atoms of each slab alone, for up to three pairs of endings. The values are those of the pair with the highest work of separation less the cost of its two cuts, which is the potential's less what the bare slabs gain in DFT. Band edges are those of the unstrained bulk crystals in HSE06, plus any spin–orbit shift from r²SCAN in VASP, lined up by the atoms' potentials in each slab's middle, and followed to the interface along any field there.", "check_against_measurements": {"summary": "The valence offsets were compared with published measurements on 103 pairs, whatever face was measured, and the conduction offsets on 40, many of them derived from measured gaps. They were 0.91 and 0.93 eV off (root mean square). Half of the valence offsets were within 0.38 eV, but 19 missed by over 1 eV, and the worst by 3.9 eV. Sorted afterwards, those with a face that is said to be made neutral by a partly filled plane, or with a warning of a field, did no better than predicting no change, and those with a gap of over 6 eV were about 1.2 eV off. The work and the dipole are unchecked. About a fifth of the library was added after this comparison: most of its magnets, ordered alloys and semimetals, every crystal of over 24 atoms, and those with Pr, Nd or a noble gas.", "properties": {"valence offset": {"bar": "missed, with a mean error in a change of 0.92 eV, against a bar of 0.35 and 1.76 for predicting no change", "least_change_taken_as_resolved": "0.95 eV"}, "conduction offset": {"bar": "missed, with a mean error in a change of 0.70 eV, against a bar of 0.35 and 1.42 for predicting no change", "least_change_taken_as_resolved": "0.95 eV"}}}, "known_limit": "Our DFT code often warns that a k-mesh, which is shifted off Γ, lacks the crystal's symmetry. For 107 bulk crystals with that warning, the HSE06 gaps were within 0.1 eV of VASP's. Its effect on the slabs is untested.", "warnings": ["Only those faces of MgB₇ that have small cells were tried, so it may have one of lower energy.", "Nothing tests how far the two crystals would react in time, or whether this interface could be grown. Other faces, endings or oxygen contents can give very different values."], "caution": "Some of these results are doubtful; see the notes after them.", "substrate": {"formula": "Ba2CaWO6", "space_group": "I4/m", "lattice_lengths_A": [5.925, 5.925, 8.382], "face": "(101)", "cells_in_the_ending": 2, "outer_planes_before_relaxing": "Ca, Ba₂O₆ at 1.3 Å, W₂ at 2.4 Å", "on_the_relaxed_bare_face": "each element's outermost atom lies at a depth of 0.0 Å for Ca, 0.9 Å for O, 1.2 Å for Ba and 2.1 Å for W", "hse06_gap_eV": 4.25, "r2scan_rvv10_gap_without_spin_orbit_coupling_eV": 3.27, "spin_orbit_coupling_included": true, "bare_ionisation_energy_eV": 4.24, "bare_electron_affinity_eV": -0.0}, "film": {"formula": "MgB7", "space_group": "Imma", "lattice_lengths_A": [5.954, 10.416, 8.092], "face": "(001)", "cells_in_the_ending": 1, "outer_planes_before_relaxing": "Mg, B₆ at 0.7 Å, MgB₂ at 1.0 Å, B₆ at 1.7 Å (the cut goes through a plane of Mg₂, and leaves it partly filled, with Mg)", "on_the_relaxed_bare_face": "each element's outermost atom lies at a depth of 0.0 Å for Mg and 0.9 Å for B", "note": "The lattice lengths are the unstrained crystal's, and the bare levels the strained film's.", "hse06_gap_eV": 2.15, "r2scan_rvv10_gap_without_spin_orbit_coupling_eV": 1.67, "spin_orbit_coupling_included": false, "bare_ionisation_energy_eV": 5.37, "bare_electron_affinity_eV": 3.22}, "fit": "1 cell of MgB₇(001) on 2 of Ba₂CaWO₆(101), with [100] along [1-1-1], in 60.8 Å² and 208 atoms; the film is strained by −0.5% and −1.5% in the plane and +0.4% along its normal", "values": {"valence_offset_eV": 2.2, "conduction_offset_eV": 0.11, "work_of_separation_J_per_m2": 1.76, "shortest_distance_across_A": 1.41, "interface_dipole_eV": 3.33, "alignment": "between types I and II, as the two conduction edges are nearly level"}, "standard_errors": {}, "definitions": {"valence_offset_eV": "The film's valence edge less the substrate's.", "conduction_offset_eV": "The film's conduction edge less the substrate's.", "work_of_separation_J_per_m2": "The energy to part the interface into two relaxed slabs, with the film still strained.", "shortest_distance_across_A": "The shortest distance between an atom of the substrate and one of the film.", "interface_dipole_eV": "How far joining raises the film's levels against the substrate's, from where a common vacuum level puts them."}, "search": ["the learned potential PET-MAD, with D3's dispersion, relaxed 32 placings, and has a work of separation of 1.83 J/m² for this one", "Ba₂CaWO₆(101) is made neutral by a partly filled outer plane, and ends, before relaxing and in 2 cells of its face, in Ca, Ba₂O₆ at 1.3 Å, W₂ at 2.4 Å", "MgB₇ ends, before relaxing and in one cell of its face, in Mg, B₆ at 0.7 Å, MgB₂ at 1.0 Å, B₆ at 1.7 Å (the cut goes through a plane of Mg₂, and leaves it partly filled, with Mg)"], "other_endings": [], "bonding": "shortest distance across 1.41 Å (B–O, the film's atom first); contacts within 1.17 times their covalent radii and 0.7 Å of both atoms' shortest: B–O 1.6 per nm² at 1.41 Å, Mg–O 3.3 per nm² at 1.89–2.01 Å, B–Ca 4.9 per nm² at 2.65–2.85 Å, B–Ba 8.2 per nm² at 3.03–3.47 Å, Mg–Ca 1.6 per nm² at 3.34 Å", "structure": {"cell_A": [[2.962, 5.132, 0.0], [-8.887, 5.132, 0.0], [0.0, 0.0, 50.4]], "symbols": "Ca Ba Ba O O O O O O W W O O O O O O Ba Ba Ca Ca Ba Ba O O O O O O W W O O O O O O Ba Ba Ca Ca Ba Ba O O O O O O W W O O O O O O Ba Ba Ca Ca Ba Ba O O O O O O W W O O O O O O Ba Ba Ca Mg B B B B B B Mg B B B B B B B B B B B B B B B B Mg B B B B B B Mg Mg B B B B B B Mg B B B B B B B B B B B B B B B B Mg B B B B B B Mg Mg B B B B B B Mg B B B B B B B B B B B B B B B B Mg B B B B B B Mg Mg B B B B B B Mg B B B B B B B B B B B B B B B B Mg B B B B B B Mg", "substrate_atoms": 80, "positions_from_the_learned_potential_A": [[-2.92, 1.75, 7.07], [-3.12, 5.25, 8.34], [-8.71, 5.05, 8.22], [-1.65, 7.59, 8.12], [1.18, 2.42, 8.15], [0.35, 5.07, 8.11], [-5.77, 4.98, 8.22], [-4.4, 7.85, 8.28], [-1.5, 3.02, 7.99], [-5.93, 3.43, 9.22], [0.03, 3.43, 9.16], [-4.45, 4.07, 10.36], [1.44, 4.05, 10.31], [-3.02, 6.99, 10.41], [-0.24, 1.87, 10.28], [-7.19, 4.33, 10.4], [-1.27, 4.37, 10.31], [-0.03, 6.85, 10.55], [-5.9, 6.84, 10.38], [-2.95, 5.13, 11.7], [-0.01, 0.01, 11.68], [-5.92, 3.43, 12.88], [0.0, 3.43, 12.88], [-4.61, 6.04, 12.95], [1.32, 6.04, 12.95], [-2.96, 3.28, 12.98], [-5.92, 8.42, 12.98], [-7.32, 6.09, 13.02], [-1.4, 6.09, 13.02], [-5.92, 6.85, 14.09], [-2.96, 1.71, 14.09], [-4.53, 7.61, 15.17], [-1.57, 2.48, 15.17], [-5.92, 5.28, 15.2], [0.0, 5.28, 15.2], [-7.24, 7.65, 15.23], [-4.28, 2.52, 15.23], [-2.96, 5.14, 15.3], [0.0, 0.0, 15.3], [-5.92, 3.42, 16.51], [0.0, 3.42, 16.51], [-5.92, 6.85, 17.72], [-2.96, 1.71, 17.72], [-4.61, 9.46, 17.79], [-1.64, 4.33, 17.79], [-2.96, 6.7, 17.82], [0.0, 1.57, 17.82], [1.57, 4.37, 17.85], [-4.36, 4.37, 17.85], [0.0, 0.0, 18.93], [-2.96, 5.13, 18.93], [-7.49, 5.9, 20.01], [-1.57, 5.9, 20.01], [-5.92, 8.7, 20.04], [-2.96, 3.57, 20.04], [-1.32, 0.81, 20.07], [-4.28, 5.94, 20.07], [-5.92, 3.42, 20.14], [0.0, 3.42, 20.14], [-5.94, 6.86, 21.42], [-2.92, 1.71, 21.3], [2.89, 5.15, 22.53], [-2.79, 5.04, 22.5], [1.25, 2.76, 22.43], [-1.76, 7.72, 22.58], [-6.2, 5.06, 23.03], [-0.06, 5.07, 22.62], [-1.48, 2.76, 22.63], [-4.47, 7.91, 22.95], [0.03, 3.47, 23.73], [-5.81, 3.38, 23.77], [1.44, 4.18, 24.71], [-4.48, 4.19, 24.79], [0.05, 1.82, 24.62], [-3.21, 7.27, 25.16], [-1.32, 4.31, 24.82], [-7.09, 4.62, 26.31], [-6.34, 6.9, 25.31], [-2.48, 1.54, 25.1], [-2.89, 5.15, 26.16], [-5.28, 5.49, 43.33], [-6.19, 7.47, 42.68], [-3.11, 5.69, 42.68], [1.88, 3.78, 42.5], [-2.28, 4.24, 42.51], [1.02, 2.34, 42.51], [-1.46, 5.71, 42.5], [-1.62, 1.52, 42.44], [-5.43, 3.59, 42.06], [-6.86, 4.42, 42.06], [-6.93, 6.14, 41.74], [-2.4, 7.03, 41.76], [-5.39, 8.75, 41.76], [-3.89, 4.39, 41.74], [0.53, 3.61, 41.41], [-0.93, 4.45, 41.41], [-5.38, 7.01, 41.15], [-3.92, 6.17, 41.15], [2.08, 4.44, 40.92], [-2.48, 3.6, 40.92], [0.57, 1.84, 40.91], [-0.99, 6.21, 40.92], [-2.6, 1.98, 40.35], [-0.77, 0.92, 40.35], [-6.15, 3.98, 39.91], [-6.74, 6.73, 40.01], [-2.56, 6.45, 40.01], [-5.82, 8.33, 40.01], [-3.48, 4.84, 40.01], [1.3, 3.14, 39.86], [-1.72, 4.89, 39.86], [0.53, 5.29, 39.28], [-0.95, 2.73, 39.25], [-3.18, 2.31, 38.67], [-0.2, 0.59, 38.67], [-4.02, 3.88, 38.57], [-5.28, 9.29, 38.56], [-1.99, 7.39, 38.56], [-7.31, 5.78, 38.57], [-4.64, 6.58, 38.36], [0.72, 3.48, 38.18], [-1.13, 4.56, 38.18], [-0.98, 6.19, 37.61], [0.57, 1.85, 37.61], [-2.48, 3.61, 37.61], [2.07, 4.43, 37.61], [-5.39, 3.59, 37.43], [-6.87, 4.45, 37.43], [-2.43, 1.88, 37.06], [-0.95, 1.03, 37.06], [-3.88, 4.41, 36.88], [-5.42, 8.76, 36.88], [-2.37, 7.0, 36.88], [-6.93, 6.18, 36.88], [-5.58, 7.13, 36.31], [-3.72, 6.04, 36.31], [-0.2, 4.02, 36.13], [-0.82, 6.73, 35.92], [0.41, 1.3, 35.92], [-2.86, 3.2, 35.92], [2.45, 4.83, 35.93], [-4.63, 3.16, 35.81], [-7.63, 4.88, 35.81], [-5.39, 5.3, 35.22], [-3.91, 7.87, 35.21], [-6.15, 7.44, 34.62], [-3.16, 5.72, 34.62], [1.89, 3.87, 34.5], [-2.31, 4.17, 34.51], [0.97, 2.27, 34.5], [-1.38, 5.77, 34.5], [-1.68, 1.45, 34.29], [-5.21, 3.48, 34.12], [-7.05, 4.56, 34.12], [-6.9, 6.19, 33.55], [-2.4, 6.98, 33.55], [-5.44, 8.74, 33.55], [-3.86, 4.43, 33.55], [0.53, 3.59, 33.37], [-0.95, 4.45, 33.37], [-5.39, 7.01, 33.0], [-3.91, 6.16, 33.0], [2.05, 4.41, 32.82], [-2.46, 3.63, 32.82], [0.59, 1.86, 32.81], [-1.0, 6.18, 32.81], [-2.62, 2.0, 32.25], [-0.76, 0.91, 32.25], [-6.17, 3.95, 32.03], [-6.76, 6.73, 31.85], [-2.55, 6.45, 31.86], [-5.82, 8.35, 31.85], [-3.48, 4.83, 31.87], [1.29, 3.16, 31.75], [-1.7, 4.88, 31.76], [0.54, 5.31, 31.14], [-0.94, 2.73, 31.16], [-3.21, 2.33, 30.59], [-0.16, 0.58, 30.59], [-4.04, 3.88, 30.42], [-5.25, 9.29, 30.37], [-2.02, 7.41, 30.42], [-7.28, 5.77, 30.38], [-4.73, 6.51, 30.49], [0.71, 3.5, 30.06], [-1.13, 4.55, 30.09], [-1.0, 6.18, 29.54], [0.6, 1.88, 29.5], [-2.47, 3.61, 29.53], [2.06, 4.41, 29.48], [-5.4, 3.6, 29.22], [-6.86, 4.47, 29.21], [-2.42, 1.86, 29.05], [-0.95, 1.04, 29.04], [-3.84, 4.43, 28.68], [-5.43, 8.76, 28.63], [-2.37, 6.95, 28.68], [-6.88, 6.24, 28.65], [-5.35, 7.02, 28.32], [-3.94, 6.16, 28.37], [-0.38, 3.95, 27.96], [-0.76, 6.67, 27.88], [0.36, 1.31, 27.91], [-2.8, 3.11, 27.88], [2.53, 4.98, 27.94], [-4.45, 3.06, 27.85], [-7.63, 4.99, 27.55], [-3.63, 8.04, 26.95]], "relaxed_positions_A": [[-2.92, 1.75, 7.07], [-3.12, 5.25, 8.34], [-8.71, 5.05, 8.22], [-1.65, 7.59, 8.12], [1.18, 2.42, 8.15], [0.35, 5.07, 8.11], [-5.77, 4.98, 8.22], [-4.4, 7.85, 8.28], [-1.5, 3.02, 7.99], [-5.93, 3.43, 9.22], [0.03, 3.43, 9.16], [-4.45, 4.07, 10.36], [1.44, 4.05, 10.31], [-3.02, 6.99, 10.41], [-0.24, 1.87, 10.28], [-7.19, 4.33, 10.4], [-1.27, 4.37, 10.31], [-0.03, 6.85, 10.55], [-5.9, 6.84, 10.38], [-2.95, 5.13, 11.7], [-0.01, 0.01, 11.68], [-5.92, 3.43, 12.88], [0.0, 3.43, 12.88], [-4.61, 6.04, 12.95], [1.32, 6.04, 12.95], [-2.96, 3.28, 12.98], [-5.92, 8.42, 12.98], [-7.32, 6.09, 13.02], [-1.4, 6.09, 13.02], [-5.92, 6.85, 14.09], [-2.96, 1.71, 14.09], [-4.53, 7.61, 15.17], [-1.57, 2.48, 15.17], [-5.92, 5.28, 15.2], [0.0, 5.28, 15.2], [-7.24, 7.65, 15.23], [-4.28, 2.52, 15.23], [-2.96, 5.14, 15.3], [0.0, 0.0, 15.3], [-5.92, 3.42, 16.51], [0.0, 3.42, 16.51], [-5.92, 6.85, 17.72], [-2.96, 1.71, 17.72], [-4.61, 9.46, 17.79], [-1.64, 4.33, 17.79], [-2.96, 6.7, 17.82], [0.0, 1.57, 17.82], [1.57, 4.37, 17.85], [-4.36, 4.37, 17.85], [0.0, 0.0, 18.93], [-2.96, 5.13, 18.93], [-7.49, 5.9, 20.01], [-1.57, 5.9, 20.01], [-5.92, 8.7, 20.04], [-2.96, 3.57, 20.04], [-1.32, 0.81, 20.07], [-4.28, 5.94, 20.07], [-5.92, 3.42, 20.14], [0.0, 3.42, 20.14], [-5.93, 6.86, 21.45], [-2.93, 1.71, 21.33], [2.89, 5.16, 22.52], [-2.78, 5.02, 22.52], [1.24, 2.75, 22.38], [-1.79, 7.75, 22.54], [-6.21, 5.08, 23.08], [-0.05, 5.06, 22.58], [-1.47, 2.76, 22.62], [-4.47, 7.92, 22.96], [0.04, 3.47, 23.72], [-5.81, 3.39, 23.78], [1.48, 4.16, 24.68], [-4.42, 4.16, 24.76], [0.07, 1.81, 24.57], [-3.19, 7.26, 25.16], [-1.3, 4.31, 24.79], [-7.03, 4.6, 26.36], [-6.34, 6.88, 25.31], [-2.4, 1.52, 25.17], [-2.86, 5.13, 26.16], [-5.3, 5.49, 43.36], [-6.21, 7.47, 42.71], [-3.13, 5.7, 42.71], [1.87, 3.78, 42.53], [-2.29, 4.24, 42.54], [1.0, 2.34, 42.54], [-1.47, 5.71, 42.53], [-1.64, 1.53, 42.47], [-5.44, 3.59, 42.09], [-6.87, 4.42, 42.09], [-6.95, 6.15, 41.77], [-2.42, 7.03, 41.79], [-5.4, 8.76, 41.79], [-3.91, 4.39, 41.77], [0.51, 3.61, 41.44], [-0.94, 4.45, 41.44], [-5.4, 7.01, 41.18], [-3.94, 6.17, 41.18], [2.07, 4.44, 40.95], [-2.5, 3.6, 40.94], [0.55, 1.84, 40.94], [-1.0, 6.21, 40.95], [-2.62, 1.98, 40.38], [-0.78, 0.92, 40.38], [-6.17, 3.98, 39.94], [-6.76, 6.73, 40.04], [-2.57, 6.45, 40.04], [-5.83, 8.33, 40.04], [-3.5, 4.85, 40.04], [1.29, 3.15, 39.89], [-1.73, 4.89, 39.88], [0.52, 5.29, 39.31], [-0.97, 2.74, 39.28], [-3.19, 2.31, 38.7], [-0.22, 0.59, 38.7], [-4.04, 3.88, 38.6], [-5.3, 9.29, 38.59], [-2.01, 7.39, 38.59], [-7.32, 5.78, 38.59], [-4.66, 6.59, 38.38], [0.7, 3.48, 38.21], [-1.14, 4.56, 38.21], [-0.99, 6.19, 37.64], [0.55, 1.85, 37.64], [-2.5, 3.61, 37.64], [2.05, 4.43, 37.64], [-5.41, 3.59, 37.46], [-6.89, 4.45, 37.46], [-2.45, 1.88, 37.09], [-0.96, 1.03, 37.09], [-3.89, 4.41, 36.91], [-5.44, 8.76, 36.91], [-2.39, 7.0, 36.9], [-6.94, 6.18, 36.9], [-5.59, 7.13, 36.34], [-3.74, 6.04, 36.34], [-0.22, 4.03, 36.16], [-0.84, 6.73, 35.95], [0.39, 1.31, 35.95], [-2.88, 3.21, 35.95], [2.43, 4.83, 35.95], [-4.65, 3.16, 35.84], [-7.65, 4.88, 35.83], [-5.41, 5.3, 35.25], [-3.93, 7.87, 35.24], [-6.16, 7.45, 34.65], [-3.17, 5.73, 34.64], [1.88, 3.87, 34.53], [-2.33, 4.17, 34.53], [0.95, 2.27, 34.53], [-1.4, 5.77, 34.53], [-1.7, 1.45, 34.32], [-5.22, 3.48, 34.15], [-7.07, 4.56, 34.15], [-6.92, 6.19, 33.58], [-2.41, 6.98, 33.58], [-5.46, 8.74, 33.58], [-3.87, 4.43, 33.58], [0.52, 3.59, 33.4], [-0.97, 4.45, 33.4], [-5.41, 7.02, 33.02], [-3.93, 6.16, 33.03], [2.03, 4.41, 32.85], [-2.48, 3.63, 32.85], [0.57, 1.86, 32.84], [-1.02, 6.18, 32.84], [-2.63, 2.0, 32.28], [-0.77, 0.91, 32.27], [-6.19, 3.98, 32.08], [-6.78, 6.73, 31.89], [-2.56, 6.44, 31.9], [-5.85, 8.35, 31.88], [-3.49, 4.83, 31.9], [1.26, 3.17, 31.78], [-1.71, 4.88, 31.79], [0.53, 5.32, 31.14], [-0.96, 2.72, 31.15], [-3.24, 2.33, 30.59], [-0.17, 0.58, 30.61], [-4.06, 3.89, 30.46], [-5.25, 9.29, 30.4], [-2.03, 7.42, 30.45], [-7.29, 5.76, 30.41], [-4.72, 6.53, 30.52], [0.74, 3.48, 30.09], [-1.17, 4.57, 30.12], [-1.02, 6.17, 29.55], [0.6, 1.88, 29.52], [-2.5, 3.62, 29.55], [2.06, 4.42, 29.5], [-5.41, 3.61, 29.28], [-6.86, 4.47, 29.24], [-2.43, 1.86, 29.05], [-0.94, 1.04, 29.07], [-3.87, 4.45, 28.73], [-5.42, 8.76, 28.65], [-2.4, 6.95, 28.71], [-6.88, 6.23, 28.68], [-5.38, 7.02, 28.37], [-3.95, 6.16, 28.39], [-0.39, 3.82, 27.98], [-0.79, 6.66, 27.88], [0.35, 1.32, 27.88], [-2.8, 3.13, 27.88], [2.55, 4.99, 27.96], [-4.44, 3.05, 27.92], [-7.6, 4.97, 27.6], [-3.68, 7.98, 26.97]], "largest_force_eV_per_A": 0.028}, "notes_on_the_results": {"warnings": ["Ba₂CaWO₆'s bare levels, and so the dipole, are those of its partly filled plane, and may be far from a real surface's. So may the line-up, where the crystals hardly bond.", "Alone, the slab of MgB₇ has states deep in its gap, as a face that isn't fully reconstructed does. Its bare levels, the dipole and the work may therefore be far from a real surface's, and so may the line-up where the crystals hardly bond.", "The joined cell has rearranged, moving an atom of O in Ba₂CaWO₆ by 1.5 Å, and another search could end elsewhere.", "The crystals have begun to react or mix, and the values include that. These atoms have lost at least half of their shortest bonds to their own crystal, and are bonded to the other: 1 O of Ba₂CaWO₆ (from W to B)."]}, "run_times": ["structure search with the learned potential PET-MAD and D3 (208 atoms): 765 s on 16 vCPUs (AMD EPYC).", "r²SCAN+rVV10 potentials and edges of a bulk crystal in our DFT code, 2 runs (10 to 32 atoms): 11 to 16 s each on 16 vCPUs (Intel Xeon).", "HSE06 band edges of a bulk crystal in our DFT code, 2 runs (10 to 32 atoms): 11 to 22 s each on 16 vCPUs (AMD EPYC, Intel Xeon).", "r²SCAN+rVV10 relaxation of a slab in our DFT code, 3 runs (80 to 208 atoms): 69 to 957 s each on 16 vCPUs (Intel Xeon).", "r²SCAN+rVV10 single point of a slab in our DFT code, 3 runs (80 to 208 atoms): 33 to 211 s each on 16 vCPUs (AMD EPYC, Intel Xeon)."]}